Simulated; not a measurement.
{"formula": "Fr2NaGa3F12", "space_group": "R-3m", "property": "orbital make-up of the electronic states", "method": {"name": "r²SCAN, with Löwdin's projections of the states", "program": "our DFT code", "known_error": "In our tests on 61 crystals, our DFT code and VASP agreed within 0.05 eV on a centre and 1 point on a share nine times in ten, but another choice of orbitals often changes a share by 10 to 60% of itself, and typically moves a centre by 0.1 eV, or by 0.3 for an early metal's d and 0.7 for a metal's p."}, "notes": ["Our DFT code projects the states on free atoms' orbitals, made orthogonal by Löwdin's method, and our own script averages over energy, so counts and shares are approximate.", "A shell's centre is the mean energy of the middle 80% of its filled states, over all its element's atoms, and its marks are the means around their 10% and 90% points. Its count includes its share of the bonds, so a formally empty shell has one too.", "What a shell has below the lowest energy that is counted, as in the 2s bands of N, O and F, is left out, so its count can be short.", "Energies are from the valence-band top, and states are counted down to −12 eV, or −17 for Ga 4s. A shell may have gaps between its marks, so its centre is a mean and needn't be a level. Weight in a distant band can pull a mark far out, and the centre too.", "The shares of the highest filled and the lowest empty state are means over any states that are degenerate with them. Those within 0.3 eV can differ, since a flatter band nearby can outweigh that state.", "The values leave out spin–orbit coupling.", "The remaining notes are on the crystal's structure and ground state.", "Nearly all the compounds of Fr from which the hull is built are copies of like elements' compounds, so a missing competing phase is likelier than usual.", "The gap of a halide in r²SCAN is typically 25 to 35% too narrow, by our tests."], "caution": "Some of these results are doubtful; see the notes after them.", "values": {"filled_shells": {"Ga 4s": {"electrons_per_atom": 0.4, "centre_eV": -5.03, "lower_mark_eV": -5.8, "upper_mark_eV": -2.8}, "Ga 4p": {"electrons_per_atom": 0.6, "centre_eV": -3.02, "lower_mark_eV": -4.5, "upper_mark_eV": -1.4}, "F 2p": {"electrons_per_atom": 5.7, "centre_eV": -1.35, "lower_mark_eV": -3.9, "upper_mark_eV": -0.2}}, "shares_within_0.3_eV_of_the_valence_band_top_percent": {"F 2p": 97, "the rest": 3}, "shares_within_0.3_eV_of_the_conduction_band_bottom_percent": {"Ga 4s": 31, "F 2p": 8, "Ga 4p": 1, "the rest": 60}, "shares_of_the_highest_filled_state_percent": {"F 2p": 99, "the rest": 1}, "shares_of_the_lowest_empty_state_percent": {"Ga 4s": 29, "F 2p": 7, "the rest": 64}}, "structure": {"cell": {"a": 7.341, "c": 18.431}, "sites": [["Fr", "6c", 0, 0, 0.3776], ["Na", "3a", 0, 0, 0], ["Ga", "9d", 0.5, 0, 0.5], ["F", "18h", 0.1272, 0.8728, 0.1771], ["F", "18h", 0.1488, 0.8512, 0.9318]], "relaxed_in": "r²SCAN", "starting_structure": "a guess, made by putting other elements into another crystal's structure, with its cell estimated from like compounds, by learned potentials and a fit to DFT's volumes"}, "ground_state": {"method": "r²SCAN", "program": "our DFT code", "energy_above_hull_meV_per_atom": 0, "magnetic_order": "none"}, "notes_on_the_results": {"notes": ["The rest of the states lies in shells that aren't named, such as most elements' outer s, or in no orbital, as between the atoms. At the conduction-band bottom it is so large that the named shells are a poor description. Most metals' empty p shells aren't projected on, so their neighbours' counts and shares take in part of that weight."]}, "run_times": {"this_property": ["Our DFT code, r²SCAN single point with density of states (18 atoms, 4×4×4 k-mesh, 9×9×9 k-mesh for the density of states): 30 s on 16 vCPUs (Intel Xeon)."]}}